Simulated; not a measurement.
{"reaction": "MoF6 + HI → MoF5I + HF", "what": "Protolysis in the gas: the I of HI takes the place of F on Mo, and that leaves with its H.", "about": "One reaction of two uncharged molecules in the gas. The first is a precursor for atomic layer or chemical vapour deposition, a fragment of one or the product of its earlier exchanges, and the other a co-reactant, etchant, by-product or radical that it may meet. Such reactions run where doses overlap, and are only analogues of those on a surface. The reaction was listed by rule, so the same pair may react faster in another way, and its molecules may never have been made. Each is taken as a monomer, though some, such as BH3 and many of Al's, dimerise. Formulas show which atoms are joined, and no multiple bonds.", "method": {"program": "PySCF 2.15.1, in Gaussian basis sets with density fitting. Elements beyond Kr have scalar-relativistic core potentials, and lighter ones no relativity.", "search": "The learned potential OrbMol-v2 searched each molecule's shapes, conformers and spins. It sought the path from random guesses with the bonds half made, and by drawing the free molecules together, and followed each saddle down on both sides. Isomers of one complex are taken to interconvert freely.", "structures": "The lowest few forms of each molecule and the lowest path's saddles were relaxed in ωB97X-D3(BJ), in def2-TZVP with def2-SVP on C and H. So were that path's intermediates, and the reactants' complex and the deepest one where the potential binds them by over 34 kJ/mol, in one whole spin. That functional also gave the harmonic vibrations (by finite differences), the dipoles, the Mayer bond orders and the Hirshfeld charges, whose free atoms are spherical, spin-restricted Hartree–Fock ones.", "energies": "Single points on those structures in def2-TZVPD, with no counterpoise correction. ωB97M-V is the main method, and each molecule has the spin that is lowest in it. Open shells are unrestricted, and so is a singlet saddle, pair's complex or molecule with a partly filled d shell, where ωB97X-D3(BJ) finds that lower. Those states were tested for stability only in that functional, from which the others start. The d⁰ molecules of Cr, Ru and Os were tested too, unless a doubt says otherwise, but are taken as open shells only where all four functionals prefer that by 8 kJ/mol or more, since exact exchange favours it. Other singlet molecules are restricted and untested. r²SCAN has no exact exchange, and usually puts barriers too low. Spin–orbit coupling is left out, but for the levels of free O, OH and halogen atoms, which are from separate first-order PBE0 runs in our DFT code.", "CCSD(T)": "On restricted Hartree–Fock orbitals with a frozen core, in def2-TZVPP, plus MP2's change on going to def2-QZVPP. It isn't extrapolated to a complete basis. Transition metals' outer s and p shells, and the d shells of Ga to Br and In to I, are correlated in these valence bases with no counterpoise correction, which overbinds their saddles and complexes (by up to 26 kJ/mol, or 39%, in a few tests in MP2).", "thermal_terms": "Ideal gases at 1 bar, of rigid rotors with unscaled harmonic vibrations, each in one conformer. The entropy of modes under about 100 cm⁻¹ is damped by Grimme's formula. All the methods share these terms.", "rates": "Transition-state theory from the free reactants over each saddle, with Eckart's tunnelling. That is in series with their meeting, as hard spheres 5 Å across, and with the products' parting, by detailed balance with such a meeting (or for a single product, with its falling apart at kT/h). They're forward rates, in the limit of high pressure, with any complex in a steady state. An error of 10 kJ/mol changes one eightfold at 300 °C. The shared entropies' error can be tenfold too, and isn't in the spread."}, "known_errors": ["Against measurements on small molecules, ωB97M-V missed three of our five marks. Its reaction enthalpies are off by 7 kJ/mol on average (8%) in 27 cases with no transition metal, which passed, and by 20 (24%) in 14 with one, which missed. Its 16 rates of abstraction are off threefold on average, which passed. Its 12 other rates are off twentyfold, and their changes between like cases by 106%, which missed. The worst are its only two of transition metals: Ti(NMe2)4 with NH3 is ten million times too slow, for no known reason, and Fe(CO)4 with H2, which changes spin, 20,000 times too fast. Its 20 activation energies are off by 7 kJ/mol (42%), which missed. In that order CCSD(T), which lacks that Ti case, is off by 6%, 16%, elevenfold, eightfold and 21%. Four more cases have no calculated rate. Nearly all the rates are of silanes and germanes, and none is of Mo, W, Ru, Rh or Ir, nor of an exchange between centres, a silylation, an addition to an oxo or a transfer of O.", "In 47 random cases with a rate, most of them small, a separate search from other random starts gave one over ten times higher in 1 (2%), by 300,000 times, and over ten times lower in 2.", "DFT refines only the potential's lowest saddle for a stage, unless that fails. "], "molecules": {"MoF6": {"spin": "singlet", "reacting_bonds": ["Mo–F 1.82 Å, order 0.97"], "charges_e": ["Mo +1.15"], "dipole_D": 0.0, "symmetry_number": 24}, "HI": {"spin": "singlet", "reacting_bonds": ["H–I 1.61 Å, order 0.99"], "dipole_D": 0.51, "symmetry_number": 1}, "MoF5I": {"spin": "singlet", "reacting_bonds": ["Mo–I 2.58 Å, order 1.40"], "charges_e": ["Mo +1.00"], "dipole_D": 2.14, "symmetry_number": 4}, "HF": {"spin": "singlet", "reacting_bonds": ["H–F 0.93 Å, order 0.97"], "dipole_D": 1.9, "symmetry_number": 1}}, "reaction_enthalpy_at_298_K_kJ_mol": {"ωB97M-V": 52.2, "PW6B95-D3(BJ)": 27.9, "PBE0-D3(BJ)": 29.0, "r²SCAN-D4": 38.6, "CCSD(T)": 27.3, "range": "24.9 kJ/mol, 71% of their mean size", "signs": "agree"}, "of_which_zero_point_kJ_mol": 4.7, "reaction_entropy_at_298_K_J_mol_K": 12.8, "ωB97M-V_reaction_free_energy_at_1_bar_kJ_mol": {"100 °C": 47.7, "200 °C": 46.8, "300 °C": 45.9, "400 °C": 45.0}, "paths": [{"whole_spin": "singlet", "tries": 192, "path": "The lowest found. A lower one may exist.", "stages": [{"saddle_between": "the reactants' complex and the products' complex, by descents in DFT", "imaginary_mode_cm-1": "857i", "enthalpy_over_the_free_reactants_at_298_K_kJ_mol": {"ωB97M-V": 107.4, "PW6B95-D3(BJ)": 94.0, "PBE0-D3(BJ)": 93.2, "r²SCAN-D4": 86.6, "CCSD(T)": 104.6, "range": "20.8 kJ/mol, 21% of their mean size", "signs": "agree"}, "of_which_zero_point_kJ_mol": 1.9, "entropy_at_298_K_J_mol_K": -134.0, "parting": ["Mo–F 2.03 Å, order 0.59", "H–I 1.75 Å, order 0.67"], "forming": ["Mo–I 3.01 Å, order 0.76", "H–F 1.32 Å, order 0.25"], "charge_on_the_first_reactants_atoms_e": -0.1, "structure_Å": "Mo 0.00 0.00 0.00; F -1.18 1.00 -0.97; F 0.15 -1.79 0.95; F -0.06 -1.06 -1.49; F 0.78 1.65 0.03; F -0.54 0.42 1.68; F 1.77 -0.41 -0.04; I -2.64 -1.41 0.32; H -1.14 -2.08 0.91"}]}], "rates": {"°C": [100, 200, 300, 400], "log10_rate_constant_cm3_per_molecule_and_s": {"ωB97M-V": [-28.2, -25.0, -22.8, -21.2], "PW6B95-D3(BJ)": [-26.4, -23.5, -21.6, -20.2], "PBE0-D3(BJ)": [-26.2, -23.4, -21.5, -20.1], "r²SCAN-D4": [-25.3, -22.7, -20.9, -19.6], "CCSD(T)": [-27.9, -24.7, -22.5, -21.0], "range": [2.9, 2.3, 1.9, 1.6]}, "ωB97M-V_log10_chance_per_collision": [-18.6, -15.4, -13.3, -11.8], "ωB97M-V_limited_at_300_°C_by": "a saddle", "ωB97M-V_tunnelling_factor_at_the_highest_saddle": [1.6, 1.4, 1.2, 1.2]}, "run_times": ["search over shapes, conformers and spins, with the learned potential OrbMol-v2, 4 runs (2 to 7 atoms): 7 to 24 s each on 4 vCPUs (AMD EPYC, Intel Xeon).", "ωB97X-D3(BJ) relaxations and vibrations, and single points in four functionals, in PySCF, 2 runs (7 atoms): 222 to 461 s each on 8 vCPUs (AMD EPYC, Intel Xeon).", "ωB97X-D3(BJ) relaxations and vibrations, and single points in four functionals, in PySCF, 2 runs (2 atoms): 10 to 11 s each on 4 vCPUs (AMD EPYC).", "search for a reaction's path, with the learned potential OrbMol-v2, 2 runs (9 atoms): 199 to 405 s each on 16 vCPUs (AMD EPYC).", "ωB97X-D3(BJ) saddle search and vibrations, and single points in four functionals, in PySCF (9 atoms): 1,541 s on 8 vCPUs (AMD EPYC).", "CCSD(T) in a triple-zeta basis, and MP2 in that and a quadruple-zeta one, in PySCF, 3 runs (7 to 9 atoms): 585 to 4,572 s each on 16 vCPUs (AMD EPYC).", "CCSD(T) in a triple-zeta basis, and MP2 in that and a quadruple-zeta one, in PySCF, 2 runs (2 atoms): 4 to 5 s each on 4 vCPUs (AMD EPYC)."]}